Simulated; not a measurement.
{"series": "Adsorption of the hydrides of Si, P, S and Cl on TiN(111), with a full layer of O in the places of the next N, beyond DFT", "what_changes": "the element", "about": "These values are gathered from the members' own records, and the series may have further members that aren't given here. A pair of members is compared in the methods that have both. The methods disagree on it if two put it in opposite orders, each by more than any stated margin, and it's otherwise too close to tell if one is within that margin. Signs are counted likewise. A percentage is null where the mean size is within the margin. Agreement between methods doesn't show that they're right.", "quantities": [{"quantity": "adsorption energy, in eV", "methods_and_checks": ["Plane-wave PAW DFT, with one adsorbate in a periodic slab's cell. A learned potential proposed the poses, r²SCAN+rVV10 relaxed the best, and the other functionals took its lowest structure, which they relaxed again on metals and left as it was elsewhere, so another form may be lower in them. Each value is for the lowest structure found in which the adsorbate stays whole, counted from the clean slab and the free adsorbate, and is negative for binding. A member that reacted in every start, or in effect in its lowest structure, is missing. Reactions weren't searched for and no barrier was calculated, so a member with no remark on a lower product may be only metastable too. Members can also differ in their cell, as each one's coverage shows, and unlike surfaces in their slab's thickness and in how fully they're ended. The methods beyond DFT are single points on r²SCAN+rVV10's structures. The RPA takes the whole slab and PBEsol's orbitals, and rSE adds renormalised single excitations. A CCSD(T)-corrected value is RPA+rSE's on the slab, or failing that r²SCAN+rVV10's, plus CCSD(T)'s difference from it on a capped cluster."], "members": [{"member": "SiH4", "note": "1.1 per nm²; no bond to the surface; in r²SCAN+rVV10 its class is unchecked against measurements; in RPA its class is unchecked against measurements", "RPA": -0.17, "r²SCAN+rVV10": -0.21, "rev-vdW-DF2": -0.19, "vdW-DF2": -0.21}, {"member": "H2S", "note": "1.1 per nm²; no bond to the surface; in r²SCAN+rVV10 its class is unchecked against measurements; in RPA its class is unchecked against measurements", "RPA": -0.13, "r²SCAN+rVV10": -0.18, "rev-vdW-DF2": -0.16, "vdW-DF2": -0.19}, {"member": "HCl", "note": "1.1 per nm²; hydrogen-bonded; in r²SCAN+rVV10 its class is unchecked against measurements; in RPA its class is unchecked against measurements", "RPA": -0.13, "r²SCAN+rVV10": -0.19, "rev-vdW-DF2": -0.17, "vdW-DF2": -0.19}], "agreement": {"margin": 0.05, "all methods": {"on_each_member's_sign": {"agree": 3, "disagree": 0}, "on_each_pair's_order": {"agree": 0, "disagree": 0, "too_close_to_tell": 3}}, "r²SCAN+rVV10 against RPA": {"on_each_member's_sign": {"agree": 3, "disagree": 0}, "on_each_pair's_order": {"agree": 0, "disagree": 0, "too_close_to_tell": 3}, "mean_difference": -0.05, "mean_absolute_difference_as_percent_of_the_mean_size": 34.9, "mean_absolute_difference_in_changes_between_members_as_percent_of_their_mean_size": null}, "rev-vdW-DF2 against RPA": {"on_each_member's_sign": {"agree": 3, "disagree": 0}, "on_each_pair's_order": {"agree": 0, "disagree": 0, "too_close_to_tell": 3}, "mean_difference": -0.03, "mean_absolute_difference_as_percent_of_the_mean_size": 20.9, "mean_absolute_difference_in_changes_between_members_as_percent_of_their_mean_size": null}, "vdW-DF2 against RPA": {"on_each_member's_sign": {"agree": 3, "disagree": 0}, "on_each_pair's_order": {"agree": 0, "disagree": 0, "too_close_to_tell": 3}, "mean_difference": -0.0533, "mean_absolute_difference_as_percent_of_the_mean_size": 37.2, "mean_absolute_difference_in_changes_between_members_as_percent_of_their_mean_size": null}}}]}